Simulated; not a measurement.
{"material": "P6₃/mmc Zr(10-10) on P2/c InNbO₄(010)", "family": "metals on semiconductors and insulators", "design": {"substrate": "InNbO4", "film": "Zr", "fit": 1}, "method": "One abrupt interface between two stoichiometric slabs in vacuum, at 0 K, with the film strained to the substrate. Indices are on the axes of each space group's standard setting. Each crystal was relaxed beforehand in r²SCAN+rVV10 in VASP. The learned potential PET-MAD ranked its faces and endings, and with D3 chose the arrangement, and but for magnetic metals and some other magnets set the film's thinning and inner displacements and each slab's far face, which DFT holds as they are. r²SCAN+rVV10 in our DFT code (PAW, 480 eV, dipole correction) relaxed up to 6 Å on each side of the interface, and the same atoms of each slab alone, for up to three pairs of endings. The values are those of the pair with the highest work of separation less the cost of its two cuts, which is the potential's less what the bare slabs gain in DFT. Band edges are those of the unstrained bulk crystals in HSE06, plus any spin–orbit shift from r²SCAN in VASP, lined up by the atoms' potentials in each slab's middle, and followed to the interface along any field there.", "check_against_measurements": {"summary": "The barriers were compared with published measurements on 249 pairs, whatever face was measured and with a pair's two barriers related by its measured gap, and were 0.45 eV off for electrons and 0.53 for holes (root mean square), with the largest misses on wide gaps. Their differences between two substrates under one metal beat predicting none, though for electrons only narrowly without the gaps of over 5 eV, but those between two metals on one substrate didn't: they were 0.44 eV off against 0.38, though 70% of those measured at 0.2 eV or more had the right sign. The works were compared with those of 62 pairs, mostly from liquid drops on ceramics or glass and then raised by 28% (the median by which the solid metals' calculated surface energies exceed their liquids' measured surface tensions), and were 0.76 J/m² too high on average, most of all on nitrides, SiC and diamond, and their differences were worse than predicting none (1.04 against 0.54 J/m²). The dipole is unchecked. Where two metals' barriers were calculated to differ by 0.65 eV or more, the measured difference was typically a third of that, so a ranking of metals is the calculation's, and may not hold in real contacts. The 25 electron barriers that were calculated at 0.6 eV or less, with 1.5 eV or more for holes, were 0.5 eV too low on average. About a fifth of the library was added after this comparison: most of its magnets, ordered alloys and semimetals, every crystal of over 24 atoms, and those with Pr, Nd or a noble gas. Eleven electron barriers with those metals, seven of them Cr's, were then 0.77 eV off, or 0.43 without Cr on BN, which was 2.2 eV too low. Three more were stopped unfinished.", "properties": {"electron barrier": {"bar": "missed, with an error in a change of substrate of 0.63 eV, against a bar of 0.40 and 1.31 for predicting no change", "least_change_taken_as_resolved": "0.65 eV"}, "hole barrier": {"bar": "missed, with an error in a change of substrate of 0.80 eV, against a bar of 0.40 and 1.71 for predicting no change", "least_change_taken_as_resolved": "0.8 eV"}}, "failed": {"a barrier's change between two metals on one substrate": "an error of 0.44 eV, against a bar of 0.40 and 0.38 for predicting no change", "work of separation": "an error in a change of 1.04 J/m², against a bar of 0.45 and 0.54 for predicting no change"}}, "known_limit": "Against measurements of liquid metals on crystals with a gap, this method's works of separation did worse than predicting no change. They are those of ideal, clean faces, and can be many times the measured ones, above all on diamond, SiC and nitrides.", "warnings": ["Nothing tests how far the two crystals would react in time, or whether this interface could be grown. Other faces, endings or oxygen contents can give very different values."], "caution": "Some of these results are doubtful; see the notes after them.", "substrate": {"formula": "InNbO4", "space_group": "P2/c", "lattice_lengths_A": [4.849, 5.783, 5.146], "face": "(010)", "cells_in_the_ending": 1, "outer_planes_before_relaxing": "O₂, In at 0.4 Å, Nb at 1.2 Å, O₂ at 1.6 Å", "on_the_relaxed_bare_face": "each element's outermost atom lies at a depth of 0.0 Å for O, 0.6 Å for In and 1.1 Å for Nb", "hse06_gap_eV": 4.87, "r2scan_rvv10_gap_without_spin_orbit_coupling_eV": 3.82, "spin_orbit_coupling_included": true, "bare_ionisation_energy_eV": 8.0, "bare_electron_affinity_eV": 3.14}, "film": {"formula": "Zr", "space_group": "P6_3/mmc", "lattice_lengths_A": [3.236, 3.236, 5.14], "face": "(10-10)", "cells_in_the_ending": 1, "outer_planes_before_relaxing": "Zr, Zr at 0.9 Å, Zr at 2.8 Å", "note": "The lattice lengths are the unstrained crystal's, and the bare levels the strained film's.", "bare_work_function_eV": 3.79}, "fit": "3 cells of Zr(10-10) on 2 of InNbO₄(010), with [0001] along [001], in 49.9 Å² and 126 atoms; the film is strained by +0.9% and −0.9% in the plane and +0.1% along its normal", "values": {"electron_barrier_eV": 0.72, "hole_barrier_eV": 4.15, "work_of_separation_J_per_m2": 3.26, "shortest_distance_across_A": 2.04, "interface_dipole_eV": -0.06}, "standard_errors": {}, "definitions": {"electron_barrier_eV": "The substrate's conduction edge less the Fermi level.", "hole_barrier_eV": "The Fermi level less the substrate's valence edge.", "work_of_separation_J_per_m2": "The energy to part the interface into two relaxed slabs, with the film still strained.", "shortest_distance_across_A": "The shortest distance between an atom of the substrate and one of the film.", "interface_dipole_eV": "How far joining raises the film's levels against the substrate's, from where a common vacuum level puts them."}, "search": ["the learned potential PET-MAD, with D3's dispersion, relaxed 32 placings, and has a work of separation of 3.24 J/m² for this one", "InNbO₄ ends, before relaxing and in one cell of its face, in O₂, In at 0.4 Å, Nb at 1.2 Å, O₂ at 1.6 Å", "Zr ends, before relaxing and in one cell of its face, in Zr, Zr at 0.9 Å, Zr at 2.8 Å"], "other_endings": [], "bonding": "shortest distance across 2.04 Å (Zr–O, the film's atom first); contacts within 1.17 times their covalent radii and 0.7 Å of both atoms' shortest: Zr–O 14.0 per nm² at 2.04–2.20 Å, Zr–In 4.0 per nm² at 3.08–3.37 Å", "structure": {"cell_A": [[0.092, 5.145, 0.0], [-9.698, 0.0, 0.0], [0.0, 0.0, 50.4]], "symbols": "O O In Nb O O O O Nb In O O O O In Nb O O O O Nb In O O O O In Nb O O O O Nb In O O O O In Nb O O O O Nb In O O O O In Nb O O O O Nb In O O O O In Nb O O O O Nb In O O O O In Nb O O O O Nb In O O O O In Nb O O O O Nb In O O Zr Zr Zr Zr Zr Zr Zr Zr Zr Zr Zr Zr Zr Zr Zr Zr Zr Zr Zr Zr Zr Zr Zr Zr Zr Zr Zr Zr Zr Zr", "substrate_atoms": 96, "positions_from_the_learned_potential_A": [[-3.55, 2.28, 7.47], [-1.26, 0.3, 7.46], [0.06, 3.87, 8.05], [-2.41, 1.29, 8.56], [-3.4, 4.9, 9.12], [-1.32, 2.83, 9.12], [-1.36, 0.29, 10.26], [-3.44, 2.29, 10.26], [-2.35, 3.86, 10.75], [-9.68, 1.29, 11.5], [-1.11, 3.07, 11.91], [-3.6, 4.65, 11.9], [-3.64, 2.07, 13.24], [-1.16, 0.51, 13.24], [0.07, 3.86, 13.62], [-2.4, 1.29, 14.42], [-3.38, 4.83, 14.87], [-1.33, 2.89, 14.87], [-1.37, 0.31, 16.04], [-3.43, 2.26, 16.04], [-2.36, 3.86, 16.49], [0.02, 1.29, 17.3], [-1.11, 3.08, 17.67], [-3.6, 4.64, 17.67], [-3.64, 2.07, 19.03], [-1.16, 0.51, 19.03], [0.07, 3.86, 19.4], [-2.4, 1.29, 20.21], [-3.38, 4.83, 20.65], [-1.33, 2.89, 20.65], [-1.37, 0.31, 21.83], [-3.43, 2.26, 21.83], [-2.36, 3.86, 22.27], [0.02, 1.29, 23.08], [-1.11, 3.08, 23.45], [-3.6, 4.64, 23.45], [-3.63, 2.1, 24.81], [-1.12, 0.54, 24.87], [-9.62, 3.86, 25.09], [-2.41, 1.32, 25.99], [-3.41, 4.87, 26.39], [-1.29, 2.97, 26.43], [-1.44, 0.46, 27.67], [-3.45, 2.3, 27.58], [-2.33, 3.93, 27.86], [0.02, 1.4, 29.07], [-1.25, 3.27, 29.31], [-3.58, 4.53, 29.32], [-8.4, 2.28, 7.47], [-6.11, 0.3, 7.46], [-4.78, 3.87, 8.05], [-7.26, 1.29, 8.56], [-8.25, 4.9, 9.12], [-6.17, 2.83, 9.12], [-6.21, 0.29, 10.26], [-8.29, 2.29, 10.26], [-7.2, 3.86, 10.75], [-4.83, 1.29, 11.5], [-5.96, 3.07, 11.91], [-8.45, 4.65, 11.9], [-8.49, 2.07, 13.24], [-6.01, 0.51, 13.24], [-4.78, 3.86, 13.62], [-7.25, 1.29, 14.42], [-8.23, 4.83, 14.87], [-6.18, 2.89, 14.87], [-6.22, 0.31, 16.04], [-8.28, 2.26, 16.04], [-7.2, 3.86, 16.49], [-4.83, 1.29, 17.3], [-5.96, 3.08, 17.67], [-8.45, 4.64, 17.67], [-8.49, 2.07, 19.03], [-6.01, 0.51, 19.03], [-4.78, 3.86, 19.4], [-7.25, 1.29, 20.21], [-8.23, 4.83, 20.65], [-6.18, 2.89, 20.65], [-6.22, 0.31, 21.83], [-8.28, 2.26, 21.83], [-7.2, 3.86, 22.27], [-4.83, 1.29, 23.08], [-5.96, 3.08, 23.45], [-8.45, 4.64, 23.45], [-8.45, 2.05, 24.83], [-5.96, 0.52, 24.89], [-4.8, 3.85, 25.12], [-7.28, 1.27, 26.02], [-8.12, 4.71, 26.33], [-6.11, 2.84, 26.52], [-6.13, 0.18, 27.87], [-8.25, 2.1, 27.62], [-7.2, 3.83, 27.94], [-4.64, 1.49, 29.14], [-6.82, 3.11, 29.87], [-8.7, 4.54, 28.84], [-6.92, 1.71, 42.94], [-5.26, 4.28, 42.05], [-5.3, 1.71, 40.25], [-3.63, 4.29, 39.34], [-6.91, 1.71, 37.49], [-5.24, 4.28, 36.55], [-5.34, 1.72, 34.74], [-3.64, 4.36, 33.76], [-6.91, 1.64, 31.6], [-5.21, 4.2, 30.78], [-0.46, 1.71, 42.94], [-8.49, 4.28, 42.05], [-8.53, 1.71, 40.25], [-6.87, 4.29, 39.34], [-0.44, 1.71, 37.49], [-8.48, 4.28, 36.55], [-8.5, 1.68, 34.61], [-6.8, 4.24, 33.62], [-0.55, 1.64, 32.01], [-8.49, 4.28, 30.88], [-3.69, 1.71, 42.94], [-2.02, 4.28, 42.05], [-2.07, 1.71, 40.25], [-0.4, 4.29, 39.34], [-3.67, 1.71, 37.49], [-2.01, 4.28, 36.55], [-2.06, 1.72, 34.76], [-0.42, 4.26, 33.75], [-3.8, 1.82, 32.14], [-2.12, 4.24, 30.95]], "relaxed_positions_A": [[-3.55, 2.28, 7.47], [-1.26, 0.3, 7.46], [0.06, 3.87, 8.05], [-2.41, 1.29, 8.56], [-3.4, 4.9, 9.12], [-1.32, 2.83, 9.12], [-1.36, 0.29, 10.26], [-3.44, 2.29, 10.26], [-2.35, 3.86, 10.75], [-9.68, 1.29, 11.5], [-1.11, 3.07, 11.91], [-3.6, 4.65, 11.9], [-3.64, 2.07, 13.24], [-1.16, 0.51, 13.24], [0.07, 3.86, 13.62], [-2.4, 1.29, 14.42], [-3.38, 4.83, 14.87], [-1.33, 2.89, 14.87], [-1.37, 0.31, 16.04], [-3.43, 2.26, 16.04], [-2.36, 3.86, 16.49], [0.02, 1.29, 17.3], [-1.11, 3.08, 17.67], [-3.6, 4.64, 17.67], [-3.64, 2.07, 19.03], [-1.16, 0.51, 19.03], [0.07, 3.86, 19.4], [-2.4, 1.29, 20.21], [-3.38, 4.83, 20.65], [-1.33, 2.89, 20.65], [-1.37, 0.31, 21.83], [-3.43, 2.26, 21.83], [-2.36, 3.86, 22.27], [0.02, 1.29, 23.08], [-1.11, 3.08, 23.45], [-3.6, 4.64, 23.45], [-3.64, 2.13, 24.79], [-1.15, 0.53, 24.81], [-9.59, 3.86, 25.13], [-2.39, 1.36, 25.97], [-3.43, 4.91, 26.38], [-1.29, 2.98, 26.42], [-1.43, 0.49, 27.58], [-3.41, 2.32, 27.56], [-2.39, 3.97, 27.86], [-0.15, 1.41, 29.09], [-1.21, 3.51, 29.3], [-3.64, 4.53, 29.29], [-8.4, 2.28, 7.47], [-6.11, 0.3, 7.46], [-4.78, 3.87, 8.05], [-7.26, 1.29, 8.56], [-8.25, 4.9, 9.12], [-6.17, 2.83, 9.12], [-6.21, 0.29, 10.26], [-8.29, 2.29, 10.26], [-7.2, 3.86, 10.75], [-4.83, 1.29, 11.5], [-5.96, 3.07, 11.91], [-8.45, 4.65, 11.9], [-8.49, 2.07, 13.24], [-6.01, 0.51, 13.24], [-4.78, 3.86, 13.62], [-7.25, 1.29, 14.42], [-8.23, 4.83, 14.87], [-6.18, 2.89, 14.87], [-6.22, 0.31, 16.04], [-8.28, 2.26, 16.04], [-7.2, 3.86, 16.49], [-4.83, 1.29, 17.3], [-5.96, 3.08, 17.67], [-8.45, 4.64, 17.67], [-8.49, 2.07, 19.03], [-6.01, 0.51, 19.03], [-4.78, 3.86, 19.4], [-7.25, 1.29, 20.21], [-8.23, 4.83, 20.65], [-6.18, 2.89, 20.65], [-6.22, 0.31, 21.83], [-8.28, 2.26, 21.83], [-7.2, 3.86, 22.27], [-4.83, 1.29, 23.08], [-5.96, 3.08, 23.45], [-8.45, 4.64, 23.45], [-8.48, 2.02, 24.85], [-5.99, 0.52, 24.83], [-4.84, 3.86, 25.18], [-7.28, 1.21, 26.05], [-8.11, 4.68, 26.35], [-6.15, 2.8, 26.49], [-6.18, 0.19, 27.75], [-8.28, 2.11, 27.68], [-7.21, 3.72, 28.06], [-4.97, 1.62, 28.89], [-7.17, 3.06, 30.15], [-8.62, 4.68, 28.87], [-7.19, 1.74, 42.96], [-5.53, 4.31, 42.07], [-5.57, 1.74, 40.27], [-3.91, 4.31, 39.36], [-7.18, 1.74, 37.5], [-5.52, 4.31, 36.57], [-5.55, 1.75, 34.74], [-3.95, 4.35, 33.65], [-7.1, 1.65, 31.77], [-5.34, 4.09, 30.56], [-0.73, 1.74, 42.96], [-8.76, 4.31, 42.07], [-8.8, 1.74, 40.27], [-7.14, 4.31, 39.36], [-0.71, 1.74, 37.5], [-8.75, 4.31, 36.57], [-8.79, 1.73, 34.7], [-7.09, 4.33, 33.73], [-0.72, 1.67, 32.1], [-8.74, 4.3, 30.87], [-3.96, 1.74, 42.96], [-2.29, 4.31, 42.07], [-2.34, 1.74, 40.27], [-0.67, 4.31, 39.36], [-3.94, 1.74, 37.5], [-2.28, 4.31, 36.57], [-2.34, 1.75, 34.78], [-0.68, 4.28, 33.76], [-3.94, 1.75, 32.1], [-2.25, 4.25, 30.98]], "largest_force_eV_per_A": 0.064}, "notes_on_the_results": {"warnings": ["The joined cell has rearranged, moving an atom of O in InNbO₄ by 1.5 Å, and another search could end elsewhere.", "The crystals have begun to react or mix, and the values include that. These atoms have lost at least half of their shortest bonds to their own crystal, and are bonded to the other: 2 O of InNbO₄ (from In to Zr)."]}, "run_times": ["structure search with the learned potential PET-MAD and D3 (126 atoms): 341 s on 16 vCPUs (AMD EPYC).", "r²SCAN+rVV10 potentials and edges of a bulk crystal in our DFT code (12 atoms): 7 s on 16 vCPUs (AMD EPYC).", "HSE06 band edges of a bulk crystal in our DFT code (12 atoms): 10 s on 16 vCPUs (AMD EPYC).", "r²SCAN+rVV10 relaxation of a slab in our DFT code, 3 runs (30 to 126 atoms): 53 to 575 s each on 16 vCPUs (Intel Xeon).", "r²SCAN+rVV10 single point of a slab in our DFT code, 3 runs (30 to 126 atoms): 52 to 232 s each on 16 vCPUs (Intel Xeon)."]}